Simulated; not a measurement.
{"formula": "CsPtGa", "space_group": "Cmme", "property": "magnetic ground state among collinear orders", "method": {"name": "r²SCAN+rVV10", "program": "dft", "known_error": "On metals with no moment on V to Ni or in an f shell in our tests, it told rightly whether a magnet has a net moment or is an antiferromagnet in 4 of 7, gave moments to 7 of 18 that have no magnetic order, and made weak magnets' moments several times too large. Its competing phases and elements may have used any of our builds. Put on one zero, their energies agreed within 0.13 meV per atom in nine of ten, but about one magnetic run in fifty ended in another state."}, "notes": ["The values with spin–orbit coupling rest on a further run, with no atom moved and the spins started along c. All the others leave it out.", "The polarisation is averaged over about 0.1 eV."], "caution": "Some of these results are doubtful; see the notes after them.", "values": {"magnetic_order": "ferromagnetic", "kind_of_order_is_decided_in_this_method": false, "net_moment_μB_per_formula_unit": 0.21, "magnetisation_T": 0.019, "spin_polarisation_at_fermi_level_percent": 8, "with_spin_orbit": {"net_spin_moment_μB_per_formula_unit": 0.18}, "without_it_on_the_same_k_points": {"net_spin_moment_μB_per_formula_unit": 0.18}, "list_of_orders": [{"order": "parallel spins", "energy_meV_per_magnetic_atom": 0}, {"order": "no moments", "energy_meV_per_magnetic_atom": 6.3}]}, "structure": {"cell": {"a": 5.56, "b": 8.039, "c": 11.257}, "sites": [["Cs", "4g", 0, 0.25, 0.2722], ["Pt", "4a", 0.25, 0, 0], ["Ga", "4g", 0, 0.25, 0.9607]], "relaxed_in": "r²SCAN+rVV10", "starting_structure": "a guess, made by putting other elements into another crystal's structure, and relaxing or resizing it with learned potentials"}, "ground_state": {"method": "r²SCAN+rVV10", "program": "dft", "energy_above_hull_meV_per_atom": 25}, "notes_on_the_results": {"notes": ["By their coarse meshes of k-points, the list's energies can be several meV off.", "The magnetic order is undecided, since no order with opposed spins was tried. The values are for parallel spins. The moment lies between the atoms. DFT often gives a metal weak moments that the real one lacks, so this one's may not be real.", "This is the lowest state found from two collinear starts. The list's distances and energies, per Cs, are from rougher runs with fewer k-points, on the structure relaxed from parallel spins. With the two compared states relaxed and with the full k-points, the best other state lies 3.8 meV per Cs higher. Most of the moment lies outside the spheres of the atoms that count as magnetic, so these energies aren't couplings between those atoms' spins."]}}